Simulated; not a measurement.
{"property": "binding of a point defect to a dislocation", "host": "Au", "host_structure": "fcc", "dislocation": "1/2⟨110⟩ 60° dislocation", "burgers_vector": "1/2⟨110⟩, 2.89 Å long", "line": "⟨110⟩", "glide_plane": "{111}", "defect": "In in place of Au", "series": ["Substitutes for Au, and its vacancy, at the 1/2⟨110⟩ 60° dislocation in Au, by defect", "In in place of Au at the dislocations of Au, by dislocation", "Substitutional In at the 1/2⟨110⟩ 60° dislocation in fcc elements, by host"], "definition": "The defect's energy in the perfect crystal less that at its best place found at the core, each over the same cell without it, so that a positive value means attraction. The defect is defined by the atoms added and removed, and may take any shape.", "cell": "A periodic cell of 630 atoms, 8.7 Å long along the line, has two straight dislocations of opposite sign. Each lies 22 Å from the nearest other, and the cell was strained to cancel its mean normal stresses across the line, which leaves shear stresses of up to 0.6 GPa. Like dislocations repeat every 44 Å on a glide plane, which makes a split or spread core narrower than a lone one. One dislocation takes the defect.", "method": "Plane-wave PAW DFT in our DFT code, at 0 K, with no vibrations or spin–orbit coupling. Every run has a cutoff of 330 eV (the middle of its fade, and below the program's default for many elements), with our DFT code's larger frozen core for Au, and Gaussian smearing of 0.25 eV. PBEsol relaxed the structures, at its own lattice. The values in r²SCAN and RPBE are single points on those, scaled to each one's own volume. Each supercell's energy follows our DFT code's search for lower electronic states, magnetic ones included. The reference is a perfect supercell of 243 atoms with the same length along the line. Forces are under 0.02 eV/Å, with the atoms over 12 Å across the line from the defect held, on a 1×1×2 k-mesh that is shifted by a quarter step. Half-shifted meshes of 2×2×7 and 3×3×7 in the two cells, run from the same moments with no new search, change PBEsol's binding by -0.09 eV, which is added to each method's value. They also decide between places within 0.08 eV.", "search": "At the core the learned potential PET-MAD made 41 relaxations, from unlike sites and from random leaps. DFT relaxed 6 structures: the lowest of those and some sites picked for their strain or bonding. The perfect crystal was searched likewise, with 1 in DFT.", "known_errors": "This kind of calculation narrowly missed its check against measurements. r²SCAN gave 9 of 13 bindings within a factor of 1.5 (median error 18%), while H in Al, N in Fe, O in Ta and Ag in Al were 36 to 70% too weak. Differences between like cases had 13 of 16 signs right, but a median error of 53%, where 50% was allowed. That covers only the hosts Al, Fe, Ni, Cu, Ag, Ta and W. In a test with embedded-atom potentials, this cell bound a vacancy 15% more strongly in Al and 26% more strongly in Cu than a cell over twice as wide. In 5 DFT repeats, a line at least half as long again changed the binding by 0.015 eV (3%) on average. In 11 random cases, a search twice as wide and from another seed changed none by over 0.03 eV (3%). On nine bindings in Al, Cu, Mo and W, eight of them in smaller cells, r²SCAN in VASP differed by 0.012 eV (2%) on average, and by at most 0.035 eV (9%). On 27 in Al, Nb and Ta it differed by 0.029 eV (4%) on average, and most for Fe, whose moments differed too: by 0.12 eV (14%) in Ta, and by 0.23 eV in Nb, where our DFT code found no binding. In 58 tests of r²SCAN, PBEsol and RPBE on small cells, these settings gave forces within 0.5% of those at 600 eV with the default cores.", "binding_energy_eV": {"PBEsol": 0.18, "r²SCAN": 0.13, "RPBE": 0.11}, "agreement": "All find attraction. They span 0.07 eV, or 50% of their mean size.", "by_place": {"about": "PBEsol's binding at each unlike place that it relaxed, on the relaxations' mesh, plus the finer meshes' change of the best place's binding. So the other rows can be 0.1 eV off.", "columns": ["x from the core's middle (Å)", "y", "the clean site's volume (% over the crystal's)", "nearest atoms", "binding (eV)"], "rows": [[4.7, 2.2, 4.1, "12 Au at 2.82–3.42 Å", 0.18], [2.0, 2.2, 3.0, "12 Au at 2.83–3.11 Å", 0.16], [-3.2, 2.1, 4.7, "12 Au at 2.82–3.20 Å", 0.14], [-15.5, 0.1, -0.1, "12 Au at 2.85–2.96 Å", -0.03, "between the dislocations"], [-3.5, -0.3, -1.3, "12 Au at 2.77–3.46 Å", -0.04], [-5.8, -0.3, -1.2, "11 Au at 2.77–2.99 Å", -0.04]]}, "structures_in_PBEsol": {"about": "Of the main states. Atoms are given in Å from the guest, with z along the line, and at the core y normal to {111}. The crystal's nearest neighbours are 2.89 Å apart. A Löwdin charge depends on its basis, and suits only a comparison of the two places.", "clean_core": {"atoms_unlike_the_crystal's_by_common_neighbour_analysis_in_2.89_ang_of_line": {"hcp": 7, "other": 5}}, "at_the_core": {"ang_from_the_core's_middle": 5.2, "side": "away from the extra half-plane (stretched)", "clean_site's_Voronoi_volume_percent_over_the_crystal's": 4.1, "nearest_atoms": "12 Au at 2.82–3.42 Å", "ang_off_its_site": 0.07, "host_atoms_that_moved_over_0.3_bonds": 0, "Lowdin_charge_e": -1.0, "moment_added_to_the_cell_muB": 0.0, "atoms": ["In 0.00 0.00 0.00", "Au -1.00 2.27 -1.34", "Au -0.95 -2.38 1.23", "Au 1.48 -2.41 -0.36", "Au 2.76 0.04 -0.85", "Au -0.04 0.00 2.89", "Au 1.70 2.29 0.50", "Au -0.05 0.01 -2.91", "Au -0.99 2.28 1.56", "Au -2.69 -0.04 1.38", "Au -0.94 -2.40 -1.66", "Au -2.69 -0.04 -1.52", "Au 2.74 0.04 2.05", "Au 1.67 2.27 -2.39", "Au 1.47 -2.41 2.54", "Au -3.35 -2.43 -0.14", "Au -3.61 2.25 0.02", "Au 1.47 -2.40 -3.24"]}, "in_the_perfect_crystal": {"nearest_atoms": "12 Au at 2.89–2.90 Å", "ang_off_its_site": 0.0, "host_atoms_that_moved_over_0.3_bonds": 0, "Lowdin_charge_e": -1.05, "moment_added_to_the_cell_muB": 0.0, "atoms": ["In 0.00 0.00 0.00", "Au 0.00 0.00 2.89", "Au 0.00 0.00 -2.89", "Au -1.67 -2.37 0.00", "Au 1.67 2.37 0.00", "Au 0.84 -2.37 -1.45", "Au -0.84 2.37 1.45", "Au 2.52 0.00 -1.45", "Au -2.52 0.00 -1.45", "Au -0.84 2.37 -1.45", "Au 2.52 0.00 1.45", "Au -2.52 0.00 1.45", "Au 0.84 -2.37 1.45", "Au -1.67 -2.36 -2.89", "Au 1.67 2.36 2.89", "Au 1.67 2.36 -2.89", "Au -1.67 -2.36 2.89", "Au 3.34 -2.36 0.00", "Au -3.34 2.37 0.00"]}}, "run_times": ["PBEsol relaxation of the host alone in the dipole's cell, with a search for lower electronic states, in our DFT code (630 atoms): 240 s on one H200.", "a search of a defect's sites and shapes, with the learned potential PET-MAD, 2 runs (243 to 630 atoms): 100 to 158 s each on 16 vCPUs (AMD EPYC, Intel Xeon).", "PBEsol relaxation of the defect in the dipole's cell, with a search for lower electronic states, in our DFT code, 6 runs (630 atoms): 149 to 205 s each on one H100.", "PBEsol single point of the host alone in the dipole's cell, on a finer mesh, in our DFT code (630 atoms): 78 s on one H200.", "PBEsol single point of the defect in the dipole's cell, on a finer mesh, in our DFT code, 3 runs (630 atoms): 157 to 160 s each on one H100.", "r²SCAN single point of the defect in the dipole's cell, with a search for lower electronic states, in our DFT code (630 atoms): 213 s on one H100.", "r²SCAN single point of the host alone in the dipole's cell, with a search for lower electronic states, in our DFT code (630 atoms): 214 s on one H100.", "RPBE single point of the defect in the dipole's cell, with a search for lower electronic states, in our DFT code (630 atoms): 133 s on one H100.", "RPBE single point of the host alone in the dipole's cell, with a search for lower electronic states, in our DFT code (630 atoms): 135 s on one H100.", "PBEsol relaxation of the host alone in the perfect supercell, with a search for lower electronic states, in our DFT code (243 atoms): 644 s on 16 vCPUs (AMD EPYC).", "PBEsol relaxation of the defect in the perfect supercell, with a search for lower electronic states, in our DFT code (243 atoms): 26 s on one H100.", "PBEsol single point of the host alone in the perfect supercell, on a finer mesh, in our DFT code (243 atoms): 26 s on one H100.", "PBEsol single point of the defect in the perfect supercell, on a finer mesh, in our DFT code (243 atoms): 27 s on one H100.", "r²SCAN single point of the defect in the perfect supercell, with a search for lower electronic states, in our DFT code (243 atoms): 32 s on one H100.", "r²SCAN single point of the host alone in the perfect supercell, with a search for lower electronic states, in our DFT code (243 atoms): 846 s on 16 vCPUs (AMD EPYC).", "RPBE single point of the defect in the perfect supercell, with a search for lower electronic states, in our DFT code (243 atoms): 22 s on one H100.", "RPBE single point of the host alone in the perfect supercell, with a search for lower electronic states, in our DFT code (243 atoms): 603 s on 16 vCPUs (AMD EPYC)."]}